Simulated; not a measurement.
{"film": "amorphous In–Ga–Zn oxide (In:Ga:Zn = 1:3:2)", "defect": "one F in place of an O", "series": "F atoms in place of O in amorphous In–Ga–Zn oxide (In:Ga:Zn = 1:3:2), from site to site", "method": "Plane-wave PAW DFT in our DFT code, at the one k-point (¼, ¼, ¼) and at the film's own fixed lattice. r²SCAN found the structures, with the middle of a smooth cutoff at 330 eV in the searches and then at 540 eV. HSE06, DD-PBE0 and HISS are single points at those structures, at 510 eV. DD-PBE0 has 1/ε∞ = 0.294 of exact exchange, by the film's calculated ε∞, and HISS is a double range-separated hybrid. An even number of electrons was relaxed without spin, and then tested for a lower magnetic state in r²SCAN, but not in the hybrids. \"HSE06, relaxed\" is no single point, but has each structure converged again in HSE06. At each charge DFT relaxed starting structures about the site. Where a first round of those gave a form of the wanted sort, with an even number of electrons, a learned potential proposed more. The lowest form of that sort was taken, which needn't be the lowest in the cell. Where hops were searched, it then settled, step by step, into any lower minimum that it reaches with its charge kept, either over less than 0.2 eV or, if that minimum is no hop away, by a way no higher than its lowest hop. The film wasn't annealed about it. At +1 it's the ion F⁻ at the chosen O's site, or within 2.5 Å of it. At −1, r²SCAN searched for a form that traps two further electrons on metals, of which one lies within 4.2 Å of that site or of the ion. Where there is none, or the level (+1/−1) lies over the conduction edge, it's a shallow donor as far as this search shows, and any such trap is at most metastable. Its starts had the ion at or beside its site, so that form and level are for an ion that has had no time to diffuse away. Parting into a neutral vacancy and a distant ion is often lower, and is estimated apart, where both were calculated. That adds the vacancy's formation energy to that of the added ion that is its cell's lowest in r²SCAN, with no interaction or barrier. Charge 0 wasn't searched, since all three traps of one electron that we tested gave it to the band in a larger cell. A hop moves the defect by over 1.5 Å, or changes which anions are bonded to each other. It keeps its charge all the way, and in r²SCAN has a barrier back of at least 0.15 eV. Ways on which the charge leaves for a band weren't aimed at, and don't count. A move of under 2.5 Å counts only if the ion both loses a metal and gains one. Changing places with an O was hardly searched. A hop may only cross the void that it's in, and leaving that can take several times as much, so the lowest doesn't show how mobile it is. Its hops were aimed at places between the film's atoms. Most leave its own site vacant, though an O may move in. Those by way of a second vacancy, which may be far lower, weren't searched. A hop's barrier is r²SCAN's highest saddle over the start, with no zero-point energy or correction for images. Where it has several, those within 0.1 eV of that one were tested too, and some lower ones, as where its prefactor is large. Its rate adds the waiting time over any of them that lengthens the wait by a quarter or more in some method. An untested one may still be the slowest. A rate is along that one way, and counts no time in any minimum but the start. A hop's end may fall further. A single hop may be undone, so these aren't the activation energies of diffusion. Climbing-image nudged elastic bands (NEBs) ran towards the likeliest neighbouring minima. A saddle was sought at each hump, and any that converged was relaxed down both sides, until saddles, or NEBs with no hump, joined the two ends, or a few rounds had run. The lowest hops found are given, with each sort of end in turn. Rates are from harmonic transition-state theory with quantum modes and no thermal expansion, times Skodje and Truhlar's tunnelling factor for a parabolic barrier. A prefactor is one saddle's rate divided by exp(−barrier/kT), so it includes the zero-point energy, which the barrier leaves out. Every method's rate has r²SCAN's prefactor, in which any other mode within 15 cm⁻¹ of zero counts as 15. The modes are the whole cell's, at the lower cutoff. Structures and charges are r²SCAN's. A way that was still unjoined after a few rounds of NEBs was dropped, unless those put it under every joined hop, in which case more were run. In, Ga and Zn count as bonded to O, F or N within 2.65, 2.35 and 2.5 Å, and to Cl within 0.35 more. Two anions are bonded within 2.1 Å, or 2.3 with Cl. A metal's count of O leaves out an added O₂. Its bond to O is broken or made if it passes that length by 0.15 Å on both sides.", "film's_making": "The film is modelled by 8 cubic, periodic and stoichiometric cells of 168 atoms, with no surface and no hydrogen of their own. A learned potential cooled each from a melt, at 10 K/ps from 1,900 to 700 K, at no pressure. r²SCAN relaxed the cells to zero pressure, though a cube keeps a shear stress of about 1 GPa, and aged them: it put a vacancy (neutral, and +2) or a proton at each O, or a hydride beside each metal atom, relaxed, undid that and relaxed again, and kept any form that was over 0.04 eV lower with no O–O or metal–metal bond. A wider search can still find lower ones. A sputtered or ALD film isn't made so, and its structure may differ.", "known_errors": "At 14 sites of seven such defects in two compositions, r²SCAN's search was repeated with about twice the starts and paths. Two, of F and Cl in an O's place, found lower starts and hadn't ended. Of the others' 14 lowest barriers, eight stayed within 0.05 eV, and six fell, by 3 to 23%, so a lower hop is often missed. Converged again in cells four times as large, in r²SCAN at the lower cutoff, 13 barriers moved by 0.06 eV (root mean square; 4% of their mean), and one of them by about 20%. Another, which moves 26 atoms, didn't converge there. At the same structures, 94 r²SCAN barriers, none of them O₂'s, differed in VASP by 0.05 eV (root mean square; 4% of their mean), and the oxide ion's by 9%. Against the RPA at the same structures, 131 barriers of F, Cl, N₂ and the oxide ion differed by 8% in r²SCAN, 4% in HSE06, 5% in DD-PBE0 and 14% in HISS (root mean squares, over their mean of 1.3 eV). These defects' prefactors weren't tested, and nor was the harmonic approximation.", "lab_check": "We know of no measured barrier or rate that is surely this defect's, so these values are unchecked.", "cell": {"atoms": "In12 Ga36 Zn24 O96", "side_Å": 12.77, "film's_density_g/cm³": 5.48}, "site": "cell 6, site 122 (Ga2Zn2), an O that was chosen at random, apart from its cell's others", "charges": [{"charge": "+1", "start": {"it_is": "a fluoride ion", "its_anions": [{"atom": "F", "its_metals_(and_how_many_O_each_has)": "Ga at 1.86 Å (3 O), Zn at 2.07 Å (3 O), Zn at 2.24 Å (4 O)", "Bader_charge_e": -0.8}]}, "search": "18 relaxations at neighbouring places, 22 NEBs and 24 saddles, some of which may be the same", "hops": [{"hop": "F moves to another place", "its_move_Å": 3.08, "its_metals": {"kept": "none", "lost": "GaZn2", "gained": "Ga2Zn"}, "from_its_site_at_the_start_and_the_end_Å": [0.7, 3.7], "an_O_ends_within_1_Å_of_where_it_was": false, "saddles_on_the_way": 2, "film's_change": {"furthest_move": "F by 3.08 Å", "move_over_0.5_Å": "1 F, 3 O and 1 Ga", "bonds_broken": "2 In–O and 2 Ga–O", "bonds_made": "2 Ga–O and 1 Zn–O"}, "saddle": {"its_unstable_mode_moves_most": "F", "its_anions": [{"atom": "F", "its_metals_(and_how_many_O_each_has)": "Ga at 1.91 Å (4 O), Zn at 2.45 Å (4 O)", "Bader_charge_e": -0.81}], "atoms_within_3.5_Å_of_the_moving_F_xyz": "F 0.00 0.00 0.00; Ga -1.76 0.43 0.60; Zn 2.24 0.98 0.05; Ga 1.67 -1.79 0.18; O 1.90 -0.51 1.53; O -2.12 -0.12 -1.30; O 2.10 -0.62 -1.23; O -1.43 2.18 0.11; O -1.37 -0.73 2.13; Zn -1.24 1.68 -1.81; Zn -1.51 -2.29 1.01; O 0.21 -2.90 0.34; Zn -1.19 -1.62 -2.25; Zn 0.38 -0.83 2.93; Ga 1.39 -0.02 -2.82; Ga -0.09 3.02 0.96; O 0.44 1.56 -2.75; O 1.60 2.80 0.24", "imaginary_wavenumber_cm⁻¹": 80}, "end": {"it_is": "a fluoride ion", "its_anions": [{"atom": "F", "its_metals_(and_how_many_O_each_has)": "Ga at 1.96 Å (4 O), Ga at 2.05 Å (4 O), Zn at 2.26 Å (4 O)", "Bader_charge_e": -0.81}]}, "end_over_the_start_eV": {"r²SCAN": 0.58, "HSE06": 0.6, "DD-PBE0": 0.62, "HISS": 0.7, "HSE06, relaxed": 0.59}, "barrier_eV": {"r²SCAN": 0.83, "HSE06": 0.83, "DD-PBE0": 0.85, "HISS": 0.91, "HSE06, relaxed": 0.83}, "barrier's_range_across_methods": {"eV": 0.08, "percent_of_their_mean": 9}, "zero-point_change_eV": 0.01, "rates": {"100 °C": {"prefactor_THz": 0.65, "log10_of_the_rate_per_second": {"r²SCAN": 0.7, "HSE06": 0.6, "DD-PBE0": 0.4, "HISS": -0.4, "HSE06, relaxed": 0.6}, "range_in_decades": 1.1}, "250 °C": {"prefactor_THz": 0.66, "log10_of_the_rate_per_second": {"r²SCAN": 3.9, "HSE06": 3.8, "DD-PBE0": 3.7, "HISS": 3.1, "HSE06, relaxed": 3.8}, "range_in_decades": 0.8}, "400 °C": {"prefactor_THz": 0.67, "log10_of_the_rate_per_second": {"r²SCAN": 5.6, "HSE06": 5.6, "DD-PBE0": 5.5, "HISS": 5.0, "HSE06, relaxed": 5.6}, "range_in_decades": 0.6}}}], "barriers_of_the_other_hops_that_were_found,_in_r²SCAN_at_the_lower_cutoff_eV": [0.96, 1.02, 1.07, 1.5, 2.46], "notes": ["r²SCAN's search also met a minimum 0.15 eV under the start, with the defect 3.2 Å away and 4 of the atoms moved by over 0.5 Å."]}], "note_on_the_runs": "A run of rough relaxations has up to four, with the time of all and the steps of the longest.", "run_times": ["rough r²SCAN relaxations of a search, in our DFT code, 5 runs (168 atoms): 383 to 902 s each on 4 vCPUs (AMD EPYC, Intel Xeon).", "rough r²SCAN bands, with their saddles and descents, in our DFT code, 22 runs (168 atoms): 161 to 7,323 s each on 4 vCPUs (AMD EPYC, Intel Xeon).", "r²SCAN saddle search and single point, in our DFT code (168 atoms): 205 s on 8 vCPUs (AMD EPYC).", "single points in HSE06, DD-PBE0, HISS, with the search for lower states, in our DFT code (168 atoms): 42 s on one H100.", "HSE06 saddle search and single point, in our DFT code (168 atoms): 531 s on 16 vCPUs (AMD EPYC).", "r²SCAN relaxation and single point, in our DFT code (168 atoms): 360 s on 8 vCPUs (Intel Xeon).", "single points in HSE06, DD-PBE0, HISS, with the search for lower states, in our DFT code (168 atoms): 1,068 s on 16 vCPUs (AMD EPYC).", "HSE06 relaxation and single point, in our DFT code (168 atoms): 731 s on 16 vCPUs (Intel Xeon).", "the whole cell's rough r²SCAN force constants, by finite differences, in our DFT code, 2 runs (168 atoms): 245 to 246 s each on one H100."]}